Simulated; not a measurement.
{"material": "F-43m BeS(110) on Pm-3m KZnF₃(110)", "family": "junctions of semiconductors and insulators", "design": {"substrate": "KZnF3", "film": "BeS", "fit": 1}, "method": "One abrupt interface between two stoichiometric slabs in vacuum, at 0 K, with the film strained to the substrate. Indices are on the axes of each space group's standard setting. Each crystal was relaxed beforehand in r²SCAN+rVV10 in VASP. The learned potential PET-MAD ranked its faces and endings, and with D3 chose the arrangement, and but for magnetic metals and some other magnets set the film's thinning and inner displacements and each slab's far face, which DFT holds as they are. r²SCAN+rVV10 in our DFT code (PAW, 480 eV, dipole correction) relaxed up to 6 Å on each side of the interface, and the same atoms of each slab alone, for up to three pairs of endings. The values are those of the pair with the highest work of separation less the cost of its two cuts, which is the potential's less what the bare slabs gain in DFT. Band edges are those of the unstrained bulk crystals in HSE06, plus any spin–orbit shift from r²SCAN in VASP, lined up by the atoms' potentials in each slab's middle, and followed to the interface along any field there.", "check_against_measurements": {"summary": "The valence offsets were compared with published measurements on 103 pairs, whatever face was measured, and the conduction offsets on 40, many of them derived from measured gaps. They were 0.91 and 0.93 eV off (root mean square). Half of the valence offsets were within 0.38 eV, but 19 missed by over 1 eV, and the worst by 3.9 eV. Sorted afterwards, those with a face that is said to be made neutral by a partly filled plane, or with a warning of a field, did no better than predicting no change, and those with a gap of over 6 eV were about 1.2 eV off. The work and the dipole are unchecked. About a fifth of the library was added after this comparison: most of its magnets, ordered alloys and semimetals, every crystal of over 24 atoms, and those with Pr, Nd or a noble gas.", "properties": {"valence offset": {"bar": "missed, with a mean error in a change of 0.92 eV, against a bar of 0.35 and 1.76 for predicting no change", "least_change_taken_as_resolved": "0.95 eV"}, "conduction offset": {"bar": "missed, with a mean error in a change of 0.70 eV, against a bar of 0.35 and 1.42 for predicting no change", "least_change_taken_as_resolved": "0.95 eV"}}}, "known_limit": "Our DFT code often warns that a k-mesh, which is shifted off Γ, lacks the crystal's symmetry. For 107 bulk crystals with that warning, the HSE06 gaps were within 0.1 eV of VASP's. Its effect on the slabs is untested.", "warnings": ["Nothing tests how far the two crystals would react in time, or whether this interface could be grown. Other faces, endings or oxygen contents can give very different values."], "caution": "Some of these results are doubtful; see the notes after them.", "substrate": {"formula": "KZnF3", "space_group": "Pm-3m", "lattice_lengths_A": [4.034, 4.034, 4.034], "face": "(110)", "cells_in_the_ending": 1, "outer_planes_before_relaxing": "F, KZnF at 1.4 Å, F₂ at 2.9 Å (the cut goes through a plane of F₂, and leaves it partly filled, with F)", "on_the_relaxed_bare_face": "each element's outermost atom lies at a depth of 0.0 Å for F, 1.0 Å for K and 1.2 Å for Zn", "hse06_gap_eV": 6.38, "r2scan_rvv10_gap_without_spin_orbit_coupling_eV": 4.61, "spin_orbit_coupling_included": true, "bare_ionisation_energy_eV": 9.14, "bare_electron_affinity_eV": 2.76}, "film": {"formula": "BeS", "space_group": "F-43m", "lattice_lengths_A": [4.865, 4.865, 4.865], "face": "(110)", "cells_in_the_ending": 1, "outer_planes_before_relaxing": "BeS, BeS at 1.7 Å", "on_the_relaxed_bare_face": "each element's outermost atom lies at a depth of 0.0 Å for S and 0.5 Å for Be", "note": "The lattice lengths are the unstrained crystal's, and the bare levels the strained film's.", "hse06_gap_eV": 4.08, "r2scan_rvv10_gap_without_spin_orbit_coupling_eV": 3.53, "spin_orbit_coupling_included": false, "bare_ionisation_energy_eV": 7.25, "bare_electron_affinity_eV": 3.17}, "fit": "4 cells of BeS(110) on 3 of KZnF₃(110), with [1-10] along [1-11], in 69.1 Å² and 193 atoms; the film is strained by +1.6% and +1.6% in the plane and −0.5% along its normal", "values": {"valence_offset_eV": 2.54, "conduction_offset_eV": 0.24, "work_of_separation_J_per_m2": 1.3, "shortest_distance_across_A": 1.52, "interface_dipole_eV": 0.66, "alignment": "staggered (type II), with the lower conduction edge in KZnF₃ and the higher valence edge in BeS"}, "standard_errors": {}, "definitions": {"valence_offset_eV": "The film's valence edge less the substrate's.", "conduction_offset_eV": "The film's conduction edge less the substrate's.", "work_of_separation_J_per_m2": "The energy to part the interface into two relaxed slabs, with the film still strained.", "shortest_distance_across_A": "The shortest distance between an atom of the substrate and one of the film.", "interface_dipole_eV": "How far joining raises the film's levels against the substrate's, from where a common vacuum level puts them."}, "search": ["the learned potential PET-MAD, with D3's dispersion, relaxed 32 placings, and has a work of separation of 1.36 J/m² for this one", "KZnF₃ ends, before relaxing and in one cell of its face, in F, KZnF at 1.4 Å, F₂ at 2.9 Å (the cut goes through a plane of F₂, and leaves it partly filled, with F)", "BeS ends, before relaxing and in one cell of its face, in BeS, BeS at 1.7 Å"], "other_endings": [], "bonding": "shortest distance across 1.52 Å (Be–F, the film's atom first); contacts within 1.17 times their covalent radii and 0.7 Å of both atoms' shortest: Be–F 5.8 per nm² at 1.52–1.56 Å, S–Zn 4.3 per nm² at 2.35–2.52 Å, S–K 1.4 per nm² at 3.10 Å", "structure": {"cell_A": [[4.034, 5.706, 0.0], [-8.069, 5.706, 0.0], [0.0, 0.0, 51.2]], "symbols": "F K Zn F F F K Zn F F F K Zn F F F K Zn F F F K Zn F F F K Zn F F F K Zn F F F K Zn F F F K Zn F F F K Zn F F F K Zn F F F K Zn F F F K Zn F F F K Zn F F F K Zn F F F K Zn F F F K Zn F F F K Zn F F F K Zn F F F K Zn F F F K Zn F F Be S Be S Be S Be S Be S Be S Be S Be S Be S Be S Be S Be S Be S Be S Be S Be S Be S Be S Be S Be S Be S Be S Be S Be S Be S Be S Be S Be S Be S Be S Be S Be S Be S Be S Be S Be S Be S Be S Be S Be S Be S Be S Be S Be S", "substrate_atoms": 105, "positions_from_the_learned_potential_A": [[-6.05, 4.29, 6.7], [-4.04, 5.52, 7.78], [-2.02, 8.58, 7.91], [-4.04, 8.27, 7.86], [-2.02, 6.98, 9.11], [-2.02, 9.84, 9.46], [-4.03, 8.52, 10.73], [-2.02, 5.7, 10.7], [-4.03, 5.73, 10.7], [-2.02, 9.98, 12.14], [-2.02, 7.13, 12.14], [-4.03, 5.71, 13.56], [-2.02, 8.56, 13.56], [-4.03, 8.56, 13.56], [-2.02, 7.13, 14.99], [-2.02, 9.98, 14.99], [-4.03, 8.56, 16.41], [-2.02, 5.71, 16.41], [-4.03, 5.71, 16.41], [-2.02, 9.98, 17.84], [-2.02, 7.13, 17.84], [-4.03, 5.71, 19.27], [-2.02, 8.56, 19.27], [-4.03, 8.56, 19.27], [-2.02, 7.13, 20.69], [-2.02, 9.98, 20.69], [-4.03, 8.51, 22.0], [-2.01, 5.72, 22.14], [-4.05, 5.72, 22.08], [-1.88, 9.81, 23.88], [-1.87, 7.11, 23.76], [-4.0, 5.65, 24.76], [-2.34, 8.45, 25.31], [-4.15, 8.35, 24.56], [-3.43, 9.92, 26.4], [2.02, 4.29, 6.7], [-4.04, 11.22, 7.78], [2.01, 2.87, 7.91], [-0.0, 2.56, 7.86], [-6.05, 6.98, 9.11], [2.01, 4.13, 9.46], [-0.0, 2.81, 10.73], [-6.05, 5.7, 10.7], [0.0, 0.02, 10.7], [2.02, 4.28, 12.14], [-6.05, 7.13, 12.14], [0.0, 0.0, 13.56], [2.02, 2.85, 13.56], [-0.0, 2.85, 13.56], [-6.05, 7.13, 14.99], [2.02, 4.28, 14.99], [-0.0, 2.85, 16.41], [-6.05, 5.71, 16.41], [0.0, 0.0, 16.41], [2.02, 4.28, 17.84], [-6.05, 7.13, 17.84], [0.0, 0.0, 19.27], [2.02, 2.85, 19.27], [-0.0, 2.85, 19.27], [-6.05, 7.13, 20.69], [2.02, 4.28, 20.69], [-0.06, 2.89, 22.05], [-6.03, 5.69, 22.06], [-4.03, 11.34, 22.03], [2.03, 4.29, 23.53], [-6.1, 7.07, 23.42], [-7.93, 5.67, 24.55], [2.01, 2.86, 24.93], [0.06, 2.74, 24.68], [-5.89, 6.92, 26.16], [-2.02, 4.29, 6.7], [-0.0, 5.52, 7.78], [-2.02, 2.87, 7.91], [-0.0, 8.27, 7.86], [2.02, 6.98, 9.11], [-2.02, 4.13, 9.46], [-0.0, 8.52, 10.73], [2.02, 5.7, 10.7], [0.0, 5.73, 10.7], [-2.02, 4.28, 12.14], [2.02, 7.13, 12.14], [-0.0, 5.71, 13.56], [-2.02, 2.85, 13.56], [0.0, 8.56, 13.56], [2.02, 7.13, 14.99], [-2.02, 4.28, 14.99], [0.0, 8.56, 16.41], [2.02, 5.71, 16.41], [-0.0, 5.71, 16.41], [-2.02, 4.28, 17.84], [2.02, 7.13, 17.84], [-0.0, 5.71, 19.27], [-2.02, 2.85, 19.27], [0.0, 8.56, 19.27], [2.02, 7.13, 20.69], [-2.02, 4.28, 20.69], [-3.99, 2.84, 22.2], [2.01, 5.72, 22.11], [0.03, 5.76, 22.1], [-2.1, 4.28, 23.42], [1.99, 7.02, 23.84], [-0.1, 5.4, 24.77], [-1.59, 2.19, 25.62], [0.54, 7.4, 26.16], [-1.85, 4.12, 26.15], [-2.64, 4.93, 44.02], [1.65, 4.04, 44.5], [0.67, 4.73, 42.78], [-1.33, 4.01, 42.73], [-2.36, 4.73, 41.01], [1.68, 4.01, 41.04], [0.67, 4.73, 39.33], [-1.34, 4.01, 39.33], [-2.36, 4.73, 37.62], [1.69, 4.01, 37.62], [0.67, 4.73, 35.91], [-1.34, 4.01, 35.91], [-2.36, 4.73, 34.2], [1.69, 4.01, 34.2], [0.67, 4.73, 32.48], [-1.34, 4.01, 32.48], [-2.36, 4.73, 30.78], [1.67, 4.02, 30.75], [0.67, 4.71, 28.98], [-1.35, 4.03, 29.07], [-2.48, 4.73, 27.4], [1.73, 3.95, 27.23], [1.4, 2.08, 44.02], [-2.38, 6.89, 44.5], [-3.36, 7.59, 42.78], [-5.37, 6.86, 42.73], [-6.39, 7.58, 41.01], [-2.35, 6.87, 41.04], [-3.36, 7.58, 39.33], [-5.37, 6.86, 39.33], [-6.39, 7.58, 37.62], [-2.35, 6.86, 37.62], [-3.36, 7.58, 35.91], [-5.37, 6.86, 35.91], [-6.39, 7.58, 34.2], [-2.35, 6.86, 34.2], [-3.36, 7.58, 32.48], [-5.37, 6.86, 32.48], [-6.38, 7.6, 30.78], [-2.35, 6.86, 30.75], [-3.35, 7.61, 29.02], [-5.36, 6.87, 29.11], [-6.46, 7.51, 27.45], [-2.28, 6.96, 27.24], [-0.62, 7.78, 44.02], [-0.37, 1.19, 44.5], [-1.35, 1.88, 42.78], [0.68, 6.86, 42.73], [-0.34, 7.58, 41.01], [-0.34, 1.16, 41.04], [-1.35, 1.88, 39.33], [0.68, 6.86, 39.33], [-0.34, 7.58, 37.62], [-0.33, 1.16, 37.62], [-1.35, 1.88, 35.91], [0.68, 6.86, 35.91], [-0.34, 7.58, 34.2], [-0.33, 1.16, 34.2], [-1.35, 1.88, 32.48], [0.68, 6.86, 32.48], [-0.35, 7.58, 30.78], [-0.33, 1.17, 30.79], [-1.39, 1.89, 29.11], [0.67, 6.85, 29.09], [-0.28, 7.74, 27.43], [-0.44, 1.15, 27.42], [3.42, 4.93, 44.02], [-4.4, 4.04, 44.5], [-5.38, 4.73, 42.78], [-3.35, 9.72, 42.73], [-4.38, 10.44, 41.01], [-4.37, 4.01, 41.04], [-5.38, 4.73, 39.33], [-3.36, 9.72, 39.33], [-4.37, 10.43, 37.62], [-4.36, 4.01, 37.62], [-5.38, 4.73, 35.91], [-3.36, 9.72, 35.91], [-4.37, 10.43, 34.2], [-4.36, 4.01, 34.2], [-5.38, 4.73, 32.48], [-3.36, 9.72, 32.48], [-4.4, 10.44, 30.82], [-4.35, 4.0, 30.8], [-5.39, 4.74, 29.11], [-3.36, 9.72, 29.19], [-4.35, 10.36, 27.5], [-4.47, 4.1, 27.4]], "relaxed_positions_A": [[-6.05, 4.29, 6.7], [-4.04, 5.52, 7.78], [-2.02, 8.58, 7.91], [-4.04, 8.27, 7.86], [-2.02, 6.98, 9.11], [-2.02, 9.84, 9.46], [-4.03, 8.52, 10.73], [-2.02, 5.7, 10.7], [-4.03, 5.73, 10.7], [-2.02, 9.98, 12.14], [-2.02, 7.13, 12.14], [-4.03, 5.71, 13.56], [-2.02, 8.56, 13.56], [-4.03, 8.56, 13.56], [-2.02, 7.13, 14.99], [-2.02, 9.98, 14.99], [-4.03, 8.56, 16.41], [-2.02, 5.71, 16.41], [-4.03, 5.71, 16.41], [-2.02, 9.98, 17.84], [-2.02, 7.13, 17.84], [-4.03, 5.71, 19.27], [-2.02, 8.56, 19.27], [-4.03, 8.56, 19.27], [-2.02, 7.13, 20.69], [-2.02, 9.98, 20.69], [-4.05, 8.53, 22.01], [-2.01, 5.73, 22.15], [-4.04, 5.74, 22.06], [-1.9, 9.87, 23.78], [-1.86, 7.14, 23.75], [-4.01, 5.67, 24.75], [-2.35, 8.46, 25.32], [-4.15, 8.36, 24.55], [-3.39, 9.94, 26.36], [2.02, 4.29, 6.7], [-4.04, 11.22, 7.78], [2.01, 2.87, 7.91], [-0.0, 2.56, 7.86], [-6.05, 6.98, 9.11], [2.01, 4.13, 9.46], [-0.0, 2.81, 10.73], [-6.05, 5.7, 10.7], [0.0, 0.02, 10.7], [2.02, 4.28, 12.14], [-6.05, 7.13, 12.14], [0.0, 0.0, 13.56], [2.02, 2.85, 13.56], [0.0, 2.85, 13.56], [-6.05, 7.13, 14.99], [2.02, 4.28, 14.99], [0.0, 2.85, 16.41], [-6.05, 5.71, 16.41], [0.0, 0.0, 16.41], [2.02, 4.28, 17.84], [-6.05, 7.13, 17.84], [0.0, 0.0, 19.27], [2.02, 2.85, 19.27], [0.0, 2.85, 19.27], [-6.05, 7.13, 20.69], [2.02, 4.28, 20.69], [-0.05, 2.88, 22.07], [-6.03, 5.67, 22.09], [-4.04, 11.35, 22.0], [2.03, 4.29, 23.53], [-6.1, 7.1, 23.41], [-7.93, 5.69, 24.53], [2.01, 2.87, 24.95], [0.05, 2.75, 24.66], [-5.89, 6.91, 26.13], [-2.02, 4.29, 6.7], [-0.0, 5.52, 7.78], [-2.02, 2.87, 7.91], [-0.0, 8.27, 7.86], [2.02, 6.98, 9.11], [-2.02, 4.13, 9.46], [-0.0, 8.52, 10.73], [2.02, 5.7, 10.7], [0.0, 5.73, 10.7], [-2.02, 4.28, 12.14], [2.02, 7.13, 12.14], [0.0, 5.71, 13.56], [-2.02, 2.85, 13.56], [0.0, 8.56, 13.56], [2.02, 7.13, 14.99], [-2.02, 4.28, 14.99], [0.0, 8.56, 16.41], [2.02, 5.71, 16.41], [0.0, 5.71, 16.41], [-2.02, 4.28, 17.84], [2.02, 7.13, 17.84], [0.0, 5.71, 19.27], [-2.02, 2.85, 19.27], [0.0, 8.56, 19.27], [2.02, 7.13, 20.69], [-2.02, 4.28, 20.69], [-3.99, 2.84, 22.22], [2.01, 5.73, 22.13], [0.02, 5.75, 22.08], [-2.11, 4.29, 23.42], [1.99, 7.02, 23.8], [-0.11, 5.4, 24.77], [-1.59, 2.19, 25.63], [0.55, 7.41, 26.12], [-1.86, 4.11, 26.12], [-2.65, 4.94, 44.02], [1.64, 4.05, 44.5], [0.66, 4.74, 42.78], [-1.35, 4.02, 42.74], [-2.37, 4.74, 41.01], [1.67, 4.02, 41.04], [0.66, 4.74, 39.33], [-1.35, 4.02, 39.33], [-2.37, 4.74, 37.62], [1.68, 4.02, 37.62], [0.66, 4.74, 35.91], [-1.35, 4.02, 35.91], [-2.37, 4.74, 34.2], [1.68, 4.02, 34.2], [0.66, 4.74, 32.49], [-1.35, 4.02, 32.49], [-2.36, 4.74, 30.78], [1.66, 4.02, 30.75], [0.66, 4.72, 28.99], [-1.35, 4.03, 29.06], [-2.47, 4.71, 27.39], [1.74, 3.95, 27.21], [1.39, 2.08, 44.02], [-2.4, 6.9, 44.5], [-3.37, 7.59, 42.78], [-5.38, 6.87, 42.74], [-6.4, 7.59, 41.01], [-2.36, 6.87, 41.04], [-3.38, 7.59, 39.33], [-5.38, 6.87, 39.33], [-6.4, 7.59, 37.62], [-2.36, 6.87, 37.62], [-3.38, 7.59, 35.91], [-5.38, 6.87, 35.91], [-6.4, 7.59, 34.2], [-2.36, 6.87, 34.2], [-3.38, 7.59, 32.49], [-5.38, 6.87, 32.49], [-6.39, 7.6, 30.78], [-2.36, 6.87, 30.75], [-3.36, 7.61, 29.02], [-5.37, 6.87, 29.09], [-6.45, 7.51, 27.43], [-2.28, 6.96, 27.22], [-0.63, 7.79, 44.02], [-0.38, 1.19, 44.5], [-1.36, 1.89, 42.78], [0.67, 6.87, 42.74], [-0.35, 7.59, 41.01], [-0.35, 1.17, 41.04], [-1.36, 1.88, 39.33], [0.67, 6.87, 39.33], [-0.35, 7.59, 37.62], [-0.34, 1.17, 37.62], [-1.36, 1.88, 35.91], [0.67, 6.87, 35.91], [-0.35, 7.59, 34.2], [-0.34, 1.17, 34.2], [-1.36, 1.88, 32.49], [0.67, 6.87, 32.49], [-0.35, 7.58, 30.78], [-0.34, 1.17, 30.79], [-1.39, 1.89, 29.11], [0.67, 6.86, 29.08], [-0.27, 7.73, 27.41], [-0.44, 1.15, 27.4], [3.4, 4.94, 44.02], [-4.41, 4.05, 44.5], [-5.39, 4.74, 42.78], [-3.36, 9.72, 42.74], [-4.39, 10.44, 41.01], [-4.38, 4.02, 41.04], [-5.39, 4.74, 39.33], [-3.37, 9.72, 39.33], [-4.38, 10.44, 37.62], [-4.38, 4.02, 37.62], [-5.39, 4.74, 35.91], [-3.37, 9.72, 35.91], [-4.38, 10.44, 34.2], [-4.38, 4.02, 34.2], [-5.39, 4.74, 32.49], [-3.37, 9.72, 32.49], [-4.41, 10.44, 30.82], [-4.36, 4.01, 30.79], [-5.4, 4.74, 29.1], [-3.36, 9.72, 29.18], [-4.34, 10.36, 27.47], [-4.47, 4.09, 27.38]], "largest_force_eV_per_A": 0.055}, "notes_on_the_results": {"warnings": ["KZnF₃'s bare levels, and so the dipole, are those of its partly filled plane, and may be far from a real surface's. So may the line-up, where the crystals hardly bond.", "The joined cell has rearranged, moving an atom of F in KZnF₃ by 3.1 Å, and another search could end elsewhere.", "The crystals have begun to react or mix, and the values include that. These atoms have lost at least half of their shortest bonds to their own crystal, and are bonded to the other: 1 F of KZnF₃ (from Zn to Be)."]}, "run_times": ["structure search with the learned potential PET-MAD and D3 (193 atoms): 597 s on 16 vCPUs (AMD EPYC).", "r²SCAN+rVV10 potentials and edges of a bulk crystal in our DFT code, 2 runs (2 to 5 atoms): 4 to 6 s each on 16 vCPUs (AMD EPYC).", "HSE06 band edges of a bulk crystal in our DFT code, 2 runs (2 to 5 atoms): 6 to 7 s each on 16 vCPUs (AMD EPYC).", "r²SCAN+rVV10 relaxation of a slab in our DFT code, 3 runs (88 to 193 atoms): 60 to 550 s each on 16 vCPUs (Intel Xeon).", "r²SCAN+rVV10 single point of a slab in our DFT code, 3 runs (88 to 193 atoms): 52 to 144 s each on 16 vCPUs (Intel Xeon)."]}